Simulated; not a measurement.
{"property": "nucleation of a metal on a surface: a small cluster, flat against heaped", "metal": "Mn", "atoms": 2, "substrate": "hydroxylated monoclinic HfO₂(-111), with 2.3 terminal OH and 2.3 bridging OH per nm²", "series": ["Mn clusters on hydroxylated monoclinic HfO₂(-111), with 2.3 terminal OH and 2.3 bridging OH per nm², by the number of atoms", "Clusters of 2 atoms on hydroxylated monoclinic HfO₂(-111), with 2.3 terminal OH and 2.3 bridging OH per nm², by the metal", "Clusters of 2 Mn atoms, by the substrate"], "slab": "The slab was cut from the bulk crystal, with 3 trilayers, of which the lowest is held. Water was split on it, at places that were sought with the learned potential PET-MAD and ranked in r²SCAN+rVV10. Its back has the same ending, which is held too. Its cell has 126 atoms. A terminal OH can lean over to bridge two Hf at almost no change of energy, so an adsorbate can move it. On the like face of ZrO₂ every OH is bridging.", "method": "Plane-wave PAW DFT, with a dipole correction, a 2×2 k-mesh and 0.03 eV of Gaussian smearing, from which the energies are extrapolated to none. r²SCAN+rVV10 (cutoff 570 eV) chose the structures. PBEsol (510 eV) and rev-vdW-DF2 (510 eV) relaxed those again wherever they give a value, with no wider search. All are on r²SCAN+rVV10's lattice. HSE06+D3(BJ) (510 eV) gives single points on r²SCAN+rVV10's structures. In the DFT code each final energy had a search for lower electronic states with collinear spins, which doesn't try every magnetic order. There is no spin–orbit, zero-point or thermal term, and no vibrations were calculated. The free atom is in each method's lowest state, which needn't be the real atom's.", "search": "The learned potentials PET-MAD-S v1.6.0 and PET-OMat-S v1.0.0 (with D3) and a third one relaxed 350 random, grown and altered starts, and any that split or came within 4.3 Å of its periodic image was dropped. r²SCAN+rVV10 at 450 eV on a 1×1 k-mesh shifted off Γ began to relax 13 of their low structures, and went on with 5, of which 4 had the full settings. A potential also chose some of the relaxations' steps, but every structure here ends on DFT's own forces (at most 0.06 eV/Å, or 0.08 in the other relaxed methods).", "definitions": "A cluster is heaped if an atom sits on top of others, or stands over 1.2 Å above one and clearly further from the slab, so an upright one counts. Any other is called flat, and can be tilted, puckered or even three-dimensional. Either may be a saddle. One under which a bond of the slab has parted counts apart, as reacted. Reactions, alloying and defects weren't searched for. But for their difference, the energies are of the lower of flat and heaped, and a positive binding is a gain.", "known_errors": "This method missed our own marks against measurements. In r²SCAN+rVV10, dimers' binding on metals had a median error of 47% (0.09 eV; always guessing the measured median gives 34%), too strong in 6 of 14, with the right sign in 10 of 11 changes over 0.1 eV. Lone atoms' binding, nearly all on metals, had a median error of 26% (0.53 eV; always guessing the measured median gives 15%), too strong in 21 of 26, with the right sign in 48 of 62 changes over 0.1 eV. Whether the flat cluster of six is the lower gave the observed wetting in 50 of 59 pairs, and wrongly said 'wets' in 9 and 'does not wet' in 0, while guessing that metals alone are wetted gets 50. No nitride, silica or passivated face was among these. A search of twice the effort from another seed, on 25 random pairs of this sort, ended over 0.1 eV lower for 8 of 129 structures and as much higher for 1 (by at most 1.2 eV, or 11% of that one's binding against free atoms). It found 6 forms that the first hadn't, and missed 3. With a denser mesh (and a metal one layer thicker) or a wider sheet, the binding per atom of 12 clusters of four against free atoms moved by at most 0.09 eV (2%). Heaped less flat moved by at most 0.11 eV (10% of its mean size), but for one case whose new search missed the lowest heap, by 2.0 eV.", "doubts": ["Some of these results are doubtful; see the notes after them."], "energies_eV": {"heaped less flat, for the whole cluster (positive if flat is lower)": {"r²SCAN+rVV10": 2.1, "HSE06+D3(BJ)": 1.69}, "binding per atom, against lone adatoms": {"r²SCAN+rVV10": 0.51, "PBEsol": 0.56, "rev-vdW-DF2": 0.55, "HSE06+D3(BJ)": 0.51}, "binding of the last atom, against a lone adatom": {"r²SCAN+rVV10": 1.01, "PBEsol": 1.12, "rev-vdW-DF2": 1.11, "HSE06+D3(BJ)": 1.02}, "binding per atom, against free atoms": {"r²SCAN+rVV10": 1.87, "PBEsol": 1.92, "rev-vdW-DF2": 1.64, "HSE06+D3(BJ)": 1.49}}, "agreement_on_the_sign": {"heaped less flat, for the whole cluster (positive if flat is lower)": "all 2 methods agree", "binding per atom, against lone adatoms": "all 4 methods agree"}, "changes_of_form": ["In PBEsol the heaped cluster became flat.", "In rev-vdW-DF2 the heaped cluster became flat.", "The methods' values for the heaped cluster are of unlike magnetic states, whose atoms' moments sum to 10.1 μB in r²SCAN+rVV10, 8.1 μB in PBEsol, 0.0 μB in rev-vdW-DF2 and 10.2 μB in HSE06+D3(BJ)."], "structures_in_r²SCAN+rVV10": {"surface_cell_ang": [[11.87, 0.0], [-4.94, 11.03]], "flat": {"shape": "a line", "raised_atoms": 0, "distances_between_neighbours_ang": [2.63], "each_atom's_nearest_in_the_slab_ang": ["O 2.10, O 2.18", "O 2.08, O 2.34"], "heights_over_the_clean_slab's_highest_atom_but_H_ang": [0.64, 0.37], "largest_move_of_a_slab_atom_but_H_ang": 1.51, "bader_charge_e": 0.81, "atoms'_Hirshfeld_moments_muB": [4.6, -4.5], "moment_of_the_cell_muB": 0.0, "highest_filled_and_lowest_empty_level_on_the_mesh_from_the_vacuum_eV": [-3.38, -2.25], "binding_within_the_cluster_lifted_off_and_frozen_eV": 0.6, "binding_of_that_frozen_cluster_to_the_slab_eV": 3.14, "distance_to_its_periodic_image_ang": 9.8, "atoms_from_its_middle_ang": ["Mn -1.10 0.71 0.14", "Mn 1.10 -0.71 -0.14"], "nearest_slab_atoms_ang": ["O 2.67 -2.03 -0.50", "O -3.10 0.43 -0.43", "O -1.05 0.40 -2.02", "O 1.41 -0.98 -2.44", "O 1.70 1.45 -1.15", "H -3.83 0.72 0.12", "H 3.20 -2.50 0.15", "Hf -0.62 -1.66 -2.29", "Hf -0.11 2.41 -2.11", "H 2.18 2.16 -0.66", "Hf -3.08 0.82 -2.51", "Hf 2.68 0.58 -2.82"]}, "heaped": {"shape": "a line", "raised_atoms": 1, "distances_between_neighbours_ang": [2.91], "each_atom's_nearest_in_the_slab_ang": ["H 3.97", "H 2.18, O 2.20, O 2.29"], "heights_over_the_clean_slab's_highest_atom_but_H_ang": [3.66, 0.99], "largest_move_of_a_slab_atom_but_H_ang": 0.19, "bader_charge_e": 0.41, "atoms'_Hirshfeld_moments_muB": [5.4, 4.8], "moment_of_the_cell_muB": 10.0, "highest_filled_and_lowest_empty_level_on_the_mesh_from_the_vacuum_eV": [-3.64, -2.87], "binding_within_the_cluster_lifted_off_and_frozen_eV": 0.43, "binding_of_that_frozen_cluster_to_the_slab_eV": 1.21, "distance_to_its_periodic_image_ang": 11.3, "atoms_from_its_middle_ang": ["Mn 0.39 -0.42 1.34", "Mn -0.39 0.42 -1.34"], "nearest_slab_atoms_ang": ["H 1.03 -0.37 -2.79", "O 1.39 1.31 -2.26", "O 0.34 -1.04 -2.95", "H 2.19 1.35 -1.73", "Hf -1.55 -0.21 -3.96", "O -0.26 1.36 -4.27", "O -2.63 1.70 -3.54"]}}, "states_in_HSE06+D3(BJ)": {"flat": {"moment_of_the_cell_muB": 0.0, "highest_filled_and_lowest_empty_level_on_the_mesh_from_the_vacuum_eV": [-3.38, -1.82]}, "heaped": {"moment_of_the_cell_muB": 10.0, "highest_filled_and_lowest_empty_level_on_the_mesh_from_the_vacuum_eV": [-3.85, -2.13]}, "clean slab": {"band_edges_from_the_vacuum_on_a_2x2_mesh_through_Gamma_eV": [-7.74, -1.76]}, "D3's_part_of_heaped_less_flat_which_can_jump_with_coordination_eV": 0.28}, "lone_adatom": {"binding_against_the_free_atom_eV": {"r²SCAN+rVV10": 1.36, "PBEsol": 1.36, "rev-vdW-DF2": 1.08, "HSE06+D3(BJ)": 0.99}, "in_r²SCAN+rVV10": {"each_atom's_nearest_in_the_slab_ang": ["O 2.11, O 2.16"], "heights_over_the_clean_slab's_highest_atom_but_H_ang": [0.55], "largest_move_of_a_slab_atom_but_H_ang": 0.13, "bader_charge_e": 0.42, "atoms'_Hirshfeld_moments_muB": [5.1], "moment_of_the_cell_muB": 5.0, "highest_filled_and_lowest_empty_level_on_the_mesh_from_the_vacuum_eV": [-4.36, -2.47]}}, "free_atom's_unpaired_electrons": {"r²SCAN+rVV10": 5.0, "PBEsol": 5.0, "rev-vdW-DF2": 5.0, "HSE06+D3(BJ)": 5.0}, "clean_slab_in_r²SCAN+rVV10": {"band_edges_from_the_vacuum_on_a_2x2_mesh_through_Gamma_eV": [-7.01, -2.15]}, "notes_on_the_results": {"doubts": ["Under the flat cluster, a slab atom over 4.5 Å away moved by 1.8 Å, so its energy may include a change of the surface itself."]}, "run_times": ["relaxations with a learned potential, and not DFT, 6 runs (127 to 128 atoms): 1 to 20 s each on one shared H100.", "search for a cluster's structures on the learned potential PET-MAD-S v1.6.0, 2 runs (127 to 128 atoms): 550 to 865 s each on 8 vCPUs (AMD EPYC, Intel Xeon).", "search for a cluster's structures on the learned potential PET-OMat-S v1.0.0, 2 runs (127 to 128 atoms): 211 to 466 s each on 8 vCPUs (Intel Xeon).", "r²SCAN+rVV10 points of a first look at a cluster, in the DFT code, 11 runs (127 to 128 atoms): 16 to 29 s each on one H100.", "r²SCAN+rVV10 points of a first look at a cluster (first steps chosen on PET-MAD-S v1.6.0, corrected to them), in the DFT code, 9 runs (127 to 128 atoms): 26 to 45 s each on one H100.", "r²SCAN+rVV10 points of a first look at a cluster (first steps chosen on PET-OMat-S v1.0.0, corrected to them), in the DFT code, 3 runs (127 to 128 atoms): 32 to 43 s each on one H100.", "r²SCAN+rVV10 points that relax a cluster (first steps chosen on PET-OMat-S v1.0.0, corrected to them), in the DFT code, 2 runs (127 to 128 atoms): 37 to 48 s each on one H100.", "r²SCAN+rVV10 points that relax a cluster, in the DFT code, 3 runs (127 to 128 atoms): 14 to 19 s each on one H100.", "r²SCAN+rVV10 points that relax a cluster (first steps chosen on PET-MAD-S v1.6.0, corrected to them), in the DFT code, 3 runs (127 to 128 atoms): 47 to 71 s each on one H100.", "r²SCAN+rVV10 points that relax a cluster, with the search for lower states (first steps chosen on PET-OMat-S v1.0.0, corrected to them), in the DFT code (128 atoms): 44 s on one H100.", "r²SCAN+rVV10 points that relax a cluster, with the search for lower states, in the DFT code, 3 runs (127 to 128 atoms): 55 to 59 s each on one H100.", "r²SCAN+rVV10 points that relax a cluster, with the search for lower states (first steps chosen on PET-MAD-S v1.6.0, corrected to them), in the DFT code (128 atoms): 222 s on one H100.", "PBEsol points that relax a cluster, with the search for lower states (first steps chosen on PET-OMat-S v1.0.0, corrected to them), in the DFT code (128 atoms): 50 s on one H100.", "rev-vdW-DF2 points that relax a cluster, with the search for lower states (first steps chosen on PET-OMat-S v1.0.0, corrected to them), in the DFT code (128 atoms): 48 s on one H100.", "HSE06+D3(BJ) single point of a cluster on its slab, with the search for lower states, in the DFT code, 3 runs (127 to 128 atoms): 106 to 183 s each on one H100.", "r²SCAN+rVV10 single points of a cluster lifted off its slab, with the search for lower states, in the DFT code, 2 runs (2 atoms): 14 to 15 s each on one H100.", "PBEsol points that relax a cluster, with the search for lower states, in the DFT code, 4 runs (127 to 128 atoms): 41 to 102 s each on one H100.", "rev-vdW-DF2 points that relax a cluster, with the search for lower states, in the DFT code, 4 runs (127 to 128 atoms): 34 to 117 s each on one H100.", "r²SCAN+rVV10 relaxation of a clean slab (126 atoms): 1,119 s on 16 vCPUs (Intel Xeon).", "test of whether clusters break a slab's bonds, on the learned potential PET-MAD-S v1.6.0 (130 atoms): 472 s on 4 vCPUs (AMD EPYC).", "test of whether clusters break a slab's bonds, on the learned potential PET-OMat-S v1.0.0 (130 atoms): 256 s on 4 vCPUs (AMD EPYC).", "drawing of a cluster's random starts, 14 runs (127 to 132 atoms): 2 to 5 s each on 4 vCPUs (AMD EPYC, Intel Xeon).", "PBEsol relaxation of a clean slab, 2 runs (126 atoms): 166 to 484 s each on 16 vCPUs (Intel Xeon).", "rev-vdW-DF2 relaxation of a clean slab, 2 runs (126 atoms): 266 to 363 s each on 16 vCPUs (Intel Xeon).", "r²SCAN+rVV10 single point of a clean slab, with the search for lower states, in the DFT code (126 atoms): 700 s on 16 vCPUs (Intel Xeon).", "r²SCAN+rVV10 states of a free atom in the DFT code (1 atoms): 38 s on 8 vCPUs (AMD EPYC).", "r²SCAN+rVV10 single point of a clean slab, for its band edges, in the DFT code (126 atoms): 10 s on one H200.", "PBEsol single point of a clean slab, with the search for lower states, in the DFT code (126 atoms): 386 s on 16 vCPUs (Intel Xeon).", "PBEsol states of a free atom in the DFT code (1 atoms): 24 s on 8 vCPUs (Intel Xeon).", "rev-vdW-DF2 single point of a clean slab, with the search for lower states, in the DFT code (126 atoms): 333 s on 16 vCPUs (Intel Xeon).", "rev-vdW-DF2 states of a free atom in the DFT code (1 atoms): 78 s on 8 vCPUs (Intel Xeon).", "HSE06+D3(BJ) single point of a clean slab, with the search for lower states, in the DFT code (126 atoms): 95 s on one H200.", "HSE06+D3(BJ) states of a free atom in the DFT code (1 atoms): 58 s on 8 vCPUs (Intel Xeon).", "HSE06+D3(BJ) single point of a clean slab, for its band edges, in the DFT code (126 atoms): 20 s on one H200."]}